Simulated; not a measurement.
{"formula": "PbZr3O7", "space_group": "P2_1/m", "property": "dielectric response", "method": {"name": "r²SCAN perturbation theory, at 0 K", "program": "dft", "known_error": "In our tests of r²SCAN on salts of Pb or Bi, without spin–orbit coupling, no electronic permittivity under 10 was compared with a measurement."}, "notes": ["The indices and the reflectance, at normal incidence, hold well below the gap and above the vibrations, and the polarisability is by Clausius and Mossotti's relation. A single permittivity is a mean over directions, and the single index and the reflectance follow from the mean electronic permittivity. The principal indices are listed lowest first, and the birefringence is their spread.", "Tensors have x along a and y in the plane of a and b, and a Born tensor is that of the atom at its site's listed position, with a row for each direction of the field. An element's sites are numbered in the structure's order.", "The listed frequencies are harmonic, at Γ and transverse, with each degenerate set given once, and a negative one is imaginary. Stability away from Γ wasn't calculated.", "The remaining notes are on the crystal's structure and ground state.", "The gap in r²SCAN is typically 20 to 30% too narrow, by our tests.", "With spin–orbit coupling a gap in r²SCAN is usually too narrow, so it needn't be nearer the real one than the gap without."], "structure": {"cell": {"a": 7.059, "b": 4.005, "c": 11.647, "beta": 97.64}, "sites": [["Pb", "2e", 0.0164, 0.25, 0.3705], ["Zr", "2e", 0.3125, 0.25, 0.9318], ["Zr", "2e", 0.4498, 0.25, 0.6061], ["Zr", "2e", 0.7623, 0.25, 0.8429], ["O", "2e", 0.0509, 0.25, 0.8592], ["O", "2e", 0.1561, 0.25, 0.5575], ["O", "2e", 0.2455, 0.25, 0.1087], ["O", "2e", 0.4475, 0.25, 0.7863], ["O", "2e", 0.5294, 0.25, 0.4312], ["O", "2e", 0.6391, 0.25, 0.0162], ["O", "2e", 0.7484, 0.25, 0.6712]], "relaxed_in": "r²SCAN", "starting_structure": "a guess, made by putting other elements into another crystal's structure, and relaxing or resizing it with learned potentials"}, "values": {"static_permittivity": null, "electronic_permittivity": 4.52, "ionic_permittivity": null, "refractive_index": 2.13, "principal_refractive_indices": [2.103, 2.132, 2.142], "birefringence": 0.038, "reflectance_below_the_gap": 0.13, "electronic_polarisability_Å3_per_formula_unit": 21.0, "static_permittivity_tensor": null, "electronic_permittivity_tensor": [[4.58, 0, -0.03], [0, 4.55, 0], [-0.03, 0, 4.43]], "born_charges_e": [{"site": "Pb", "mean": 3.09, "tensor": [[2.58, 0, -0.27], [0, 3.78, 0], [-0.41, 0, 2.92]]}, {"site": "Zr1", "mean": 5.36, "tensor": [[5.78, 0, -0.07], [0, 4.77, 0], [-0.06, 0, 5.53]]}, {"site": "Zr2", "mean": 5.62, "tensor": [[5.97, 0, 0.4], [0, 5.6, 0], [0.85, 0, 5.28]]}, {"site": "Zr3", "mean": 5.22, "tensor": [[5.48, 0, -0.12], [0, 5.15, 0], [-0.08, 0, 5.03]]}, {"site": "O1", "mean": -2.7, "tensor": [[-4.92, 0, -1.16], [0, -1.23, 0], [-1.28, 0, -1.94]]}, {"site": "O2", "mean": -2.8, "tensor": [[-3.53, 0, -0.42], [0, -2.39, 0], [-0.64, 0, -2.47]]}, {"site": "O3", "mean": -2.72, "tensor": [[-1.39, 0, 0.57], [0, -4.21, 0], [0.55, 0, -2.57]]}, {"site": "O4", "mean": -2.77, "tensor": [[-3.15, 0, 0.88], [0, -1.05, 0], [0.72, 0, -4.12]]}, {"site": "O5", "mean": -2.78, "tensor": [[-1.61, 0, 0.44], [0, -4.59, 0], [0.36, 0, -2.15]]}, {"site": "O6", "mean": -2.69, "tensor": [[-2.06, 0, -0.02], [0, -3.78, 0], [0.08, 0, -2.23]]}, {"site": "O7", "mean": -2.82, "tensor": [[-3.15, 0, -0.23], [0, -2.04, 0], [-0.1, 0, -3.28]]}], "infrared_active_frequencies_cm-1": [-39, 61, 62, 68, 119, 141, 163, 166, 193, 216, 234, 244, 261, 275, 276, 299, 321, 341, 350, 386, 448, 452, 467, 480, 489, 571, 579, 583, 657, 800], "permittivity_that_each_adds": null, "other_optical_frequencies_cm-1": [-25, 50, 94, 100, 113, 145, 151, 153, 158, 173, 177, 199, 199, 234, 244, 265, 282, 292, 313, 325, 343, 389, 413, 442, 461, 473, 478, 540, 597, 608, 616, 713, 798], "highest_polar_longitudinal_frequency_cm-1": 867}, "ground_state": {"method": "r²SCAN", "program": "dft", "energy_above_hull_meV_per_atom": 58, "magnetic_order": "none"}, "notes_on_the_results": {"notes": ["The static permittivity is too unsure to count as a result. A vibration at Γ is imaginary, at 39i cm⁻¹, so in r²SCAN the crystal would distort, unless zero-point motion or heat holds it. The ions' response holds only at a minimum. Moving the atoms along the vibration at 39i cm⁻¹ would lower the space group to P2_1. From the electrons and the real vibrations alone, the static permittivity would be 20.1 along b, and from 16.8 to 27.5 in the plane of a and c, with a mean of 21.5.", "The lowest optical vibration's kinetic energy is 60% Pb, 21% Zr and 19% O, and the highest one's 96% O.", "By site, the lowest vibration's kinetic energy is 60% Pb and 13% Zr2.", "The structure's symmetry forbids piezoelectricity."]}, "run_times": {"this_property": ["r²SCAN DFPT Γ-point phonons, permittivity and Born charges with their ground state (22 atoms, 30 k-points, further k-points of its own for the field's response): 49 s on 16 vCPUs (AMD EPYC).", "r²SCAN DFPT Γ-point phonons with their ground state (22 atoms, 120 k-points): 85 s on 16 vCPUs (AMD EPYC).", "Together these used 36 vCPU-minutes."]}}